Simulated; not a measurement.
{"series": "O replaced by 2 X (3.0 per nm², or 4/3 for each (1×1) cell of the unreconstructed face), on bare monoclinic ZrO₂(-111)", "what_changes": "the halogen X", "about": "These values are gathered from the members' own records, and the series may have further members that aren't given here. A pair of members is compared in the methods that have both. The methods disagree on it if two put it in opposite orders, each by more than any stated margin, and it's otherwise too close to tell if one is within that margin. Signs are counted likewise. A percentage is null where the mean size is within the margin. Agreement between methods doesn't show that they're right.", "quantities": [{"quantity": "the mean energy of O(surface) + 2 HX(g) → 2 X(surface) + H₂O(g), in eV", "methods_and_checks": ["r²SCAN+rVV10, on the lowest structures that a search on learned potentials and DFT's relaxations found. A mean or a change counts from the starting surface. RPBE, rev-vdW-DF2 and HSE06 are single points on the r²SCAN+rVV10 structures and lattice, and of those only rev-vdW-DF2 has dispersion. The cell keeps the untreated lattice, so a modified layer can be strained. Energies have no zero-point, thermal or spin–orbit terms, and none is a barrier. These values haven't been checked against measurements."], "members": [{"member": "F", "note": "The added atoms lie on the surface, and break none of its back bonds.", "r²SCAN+rVV10": -2.36, "RPBE": -1.65, "rev-vdW-DF2": -2.07, "HSE06": -2.05}, {"member": "Cl", "note": "The added atoms lie on the surface, and break none of its back bonds.", "r²SCAN+rVV10": -1.86, "RPBE": -0.83, "rev-vdW-DF2": -1.59, "HSE06": -1.5}, {"member": "Br", "note": "The added atoms lie on the surface, and break none of its back bonds.", "r²SCAN+rVV10": -1.92, "RPBE": -0.76, "rev-vdW-DF2": -1.6, "HSE06": -1.51}], "agreement": {"margin": 0.03, "all methods": {"on_each_member's_sign": {"agree": 3, "disagree": 0}, "on_each_pair's_order": {"agree": 2, "disagree": 1}}, "RPBE against r²SCAN+rVV10": {"on_each_member's_sign": {"agree": 3, "disagree": 0}, "on_each_pair's_order": {"agree": 2, "disagree": 1}, "mean_difference": 0.967, "mean_absolute_difference_as_percent_of_the_mean_size": 47.2, "mean_absolute_difference_in_changes_between_members_as_percent_of_their_mean_size": 90.0}, "rev-vdW-DF2 against r²SCAN+rVV10": {"on_each_member's_sign": {"agree": 3, "disagree": 0}, "on_each_pair's_order": {"agree": 2, "disagree": 0, "too_close_to_tell": 1}, "mean_difference": 0.293, "mean_absolute_difference_as_percent_of_the_mean_size": 14.3, "mean_absolute_difference_in_changes_between_members_as_percent_of_their_mean_size": 10.0}, "HSE06 against r²SCAN+rVV10": {"on_each_member's_sign": {"agree": 3, "disagree": 0}, "on_each_pair's_order": {"agree": 2, "disagree": 0, "too_close_to_tell": 1}, "mean_difference": 0.36, "mean_absolute_difference_as_percent_of_the_mean_size": 17.6, "mean_absolute_difference_in_changes_between_members_as_percent_of_their_mean_size": 20.0}}}, {"quantity": "the rise of the vacuum level over the slab's inside, in eV", "methods_and_checks": ["r²SCAN+rVV10, on the lowest structures that a search on learned potentials and DFT's relaxations found. A mean or a change counts from the starting surface. RPBE, rev-vdW-DF2 and HSE06 are single points on the r²SCAN+rVV10 structures and lattice, and of those only rev-vdW-DF2 has dispersion. The cell keeps the untreated lattice, so a modified layer can be strained. Energies have no zero-point, thermal or spin–orbit terms, and none is a barrier. These values haven't been checked against measurements."], "members": [{"member": "F", "r²SCAN+rVV10": 0.56, "RPBE": 0.57, "rev-vdW-DF2": 0.54, "HSE06": 0.59}, {"member": "Cl", "r²SCAN+rVV10": 1.26, "RPBE": 1.28, "rev-vdW-DF2": 1.15, "HSE06": 1.28}, {"member": "Br", "r²SCAN+rVV10": 1.25, "RPBE": 1.22, "rev-vdW-DF2": 1.09, "HSE06": 1.26}], "agreement": {"margin": 0.03, "all methods": {"on_each_member's_sign": {"agree": 3, "disagree": 0}, "on_each_pair's_order": {"agree": 2, "disagree": 0, "too_close_to_tell": 1}}, "RPBE against r²SCAN+rVV10": {"on_each_member's_sign": {"agree": 3, "disagree": 0}, "on_each_pair's_order": {"agree": 2, "disagree": 0, "too_close_to_tell": 1}, "mean_difference": 0.0, "mean_absolute_difference_as_percent_of_the_mean_size": 2.0, "mean_absolute_difference_in_changes_between_members_as_percent_of_their_mean_size": 7.1}, "rev-vdW-DF2 against r²SCAN+rVV10": {"on_each_member's_sign": {"agree": 3, "disagree": 0}, "on_each_pair's_order": {"agree": 2, "disagree": 0, "too_close_to_tell": 1}, "mean_difference": -0.0967, "mean_absolute_difference_as_percent_of_the_mean_size": 9.4, "mean_absolute_difference_in_changes_between_members_as_percent_of_their_mean_size": 20.0}, "HSE06 against r²SCAN+rVV10": {"on_each_member's_sign": {"agree": 3, "disagree": 0}, "on_each_pair's_order": {"agree": 2, "disagree": 0, "too_close_to_tell": 1}, "mean_difference": 0.02, "mean_absolute_difference_as_percent_of_the_mean_size": 2.0, "mean_absolute_difference_in_changes_between_members_as_percent_of_their_mean_size": 2.9}}}, {"quantity": "the energy to take off ZrX₄(g), in eV", "methods_and_checks": ["r²SCAN+rVV10. Each value is one local removal from the lowest structure that a search found, with ligands from within 5 Å. What stays behind was only relaxed, so a value is an upper bound, and can jump by several eV between members with the atom that was within reach and how well its hole heals. All the methods share those structures, so their agreement doesn't make such a jump a trend in etching. None has been checked against a measurement. RPBE, rev-vdW-DF2 and HSE06 are single points on the r²SCAN+rVV10 structures and lattice, and of those only rev-vdW-DF2 has dispersion. The cell keeps the untreated lattice, so a modified layer can be strained. Energies have no zero-point, thermal or spin–orbit terms, and none is a barrier."], "members": [{"member": "F", "note": "Bonds cut: 6 Zr–O and 6 Zr–F. It had 1 of its 4 ligands, and took 3 from other atoms.", "r²SCAN+rVV10": 6.65, "RPBE": 2.82, "rev-vdW-DF2": 5.56, "HSE06": 5.03}, {"member": "Cl", "note": "Bonds cut: 5 Zr–O and 5 Zr–Cl. It had 2 of its 4 ligands, and took 2 from other atoms.", "r²SCAN+rVV10": 6.08, "RPBE": 2.05, "rev-vdW-DF2": 5.26, "HSE06": 4.38}, {"member": "Br", "note": "Bonds cut: 6 Zr–O and 6 Zr–Br. It had 1 of its 4 ligands, and took 3 from other atoms.", "r²SCAN+rVV10": 5.92, "RPBE": 1.48, "rev-vdW-DF2": 5.06, "HSE06": 4.09}], "agreement": {"margin": 0.03, "all methods": {"on_each_member's_sign": {"agree": 3, "disagree": 0}, "on_each_pair's_order": {"agree": 3, "disagree": 0}}, "RPBE against r²SCAN+rVV10": {"on_each_member's_sign": {"agree": 3, "disagree": 0}, "on_each_pair's_order": {"agree": 3, "disagree": 0}, "mean_difference": -4.1, "mean_absolute_difference_as_percent_of_the_mean_size": 66.0, "mean_absolute_difference_in_changes_between_members_as_percent_of_their_mean_size": 83.6}, "rev-vdW-DF2 against r²SCAN+rVV10": {"on_each_member's_sign": {"agree": 3, "disagree": 0}, "on_each_pair's_order": {"agree": 3, "disagree": 0}, "mean_difference": -0.923, "mean_absolute_difference_as_percent_of_the_mean_size": 14.9, "mean_absolute_difference_in_changes_between_members_as_percent_of_their_mean_size": 37.0}, "HSE06 against r²SCAN+rVV10": {"on_each_member's_sign": {"agree": 3, "disagree": 0}, "on_each_pair's_order": {"agree": 3, "disagree": 0}, "mean_difference": -1.72, "mean_absolute_difference_as_percent_of_the_mean_size": 27.6, "mean_absolute_difference_in_changes_between_members_as_percent_of_their_mean_size": 28.8}}}]}